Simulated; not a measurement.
{"film": "amorphous In–Ga–Zn oxide (In:Ga:Zn = 2:1:1)", "defect": "an added O₂ molecule", "series": "O₂ molecules in amorphous In–Ga–Zn oxide (In:Ga:Zn = 2:1:1), from site to site", "method": "Plane-wave PAW DFT in our DFT code, at the one k-point (¼, ¼, ¼) and at the film's own fixed lattice. r²SCAN found the structures, with the middle of a smooth cutoff at 330 eV in the searches and then at 540 eV. HSE06, DD-PBE0 and HISS are single points at those structures, at 510 eV. DD-PBE0 has 1/ε∞ = 0.267 of exact exchange, by the film's calculated ε∞, and HISS is a double range-separated hybrid. An even number of electrons was relaxed without spin, and then tested for a lower magnetic state in r²SCAN, but not in the hybrids. \"HSE06, relaxed\" is no single point, but has each structure converged again in HSE06. At each charge DFT relaxed starting structures about the site. Where a first round of those gave a form of the wanted sort, with an even number of electrons, a learned potential proposed more. The lowest form of that sort was taken, which needn't be the lowest in the cell. Where hops were searched, it then settled, step by step, into any lower minimum that it reaches with its charge kept, either over less than 0.2 eV or, if that minimum is no hop away, by a way no higher than its lowest hop. The film wasn't annealed about it. The two added O stay bonded: as a molecule at 0, a superoxide at −1 and a peroxide at −2. Unlike other even forms, the molecule was relaxed with spin, as a triplet, and has to keep at least 1.4 of its spin of 2 on its own atoms. Two separate added O may lie lower, and so may the charge −4, as two oxide ions. The first starts lay within about 3.5 Å of the chosen O, and were followed wherever they relaxed to. No dispersion correction was added, which would lower a molecule's energy in the film. Its turning and rattling are treated as harmonic vibrations, which is crude in a wide void. A hop moves the defect by over 1.5 Å, or changes which anions are bonded to each other. It keeps its charge all the way, and in r²SCAN has a barrier back of at least 0.15 eV. Ways on which the charge leaves for a band weren't aimed at, and don't count. A hop may only cross the void that it's in, and leaving that can take several times as much, so the lowest doesn't show how mobile it is. It starts beside its cell's widest void, so the barriers to leaving that are probably higher than those between narrower places. Only the triplet's moves to other voids were aimed at, and at most sites only to those in which the molecule has at least 1.6 of its spin. That shuts out narrow voids, and any where it shares its spin with the film's O. A way counts if it keeps 1.4 at every minimum, though it may have less at a saddle. Splitting, or bonding to the film's O as a singlet, may be easier. A hop's barrier is r²SCAN's highest saddle over the start, with no zero-point energy or correction for images. Where it has several, those within 0.1 eV of that one were tested too, and some lower ones, as where its prefactor is large. Its rate adds the waiting time over any of them that lengthens the wait by a quarter or more in some method. An untested one may still be the slowest. A rate is along that one way, and counts no time in any minimum but the start. A hop's end may fall further. A single hop may be undone, so these aren't the activation energies of diffusion. Climbing-image nudged elastic bands (NEBs) ran towards the likeliest neighbouring minima. A saddle was sought at each hump, and any that converged was relaxed down both sides, until saddles, or NEBs with no hump, joined the two ends, or a few rounds had run. The lowest hops found are given, with each sort of end in turn. Rates are from harmonic transition-state theory with quantum modes and no thermal expansion, times Skodje and Truhlar's tunnelling factor for a parabolic barrier. A prefactor is one saddle's rate divided by exp(−barrier/kT), so it includes the zero-point energy, which the barrier leaves out. Every method's rate has r²SCAN's prefactor, in which any other mode within 15 cm⁻¹ of zero counts as 15. The modes are the whole cell's, at the lower cutoff. Structures and charges are r²SCAN's. A way that was still unjoined after a few rounds of NEBs was dropped, unless those put it under every joined hop, in which case more were run. In, Ga and Zn count as bonded to O, F or N within 2.65, 2.35 and 2.5 Å, and to Cl within 0.35 more. Two anions are bonded within 2.1 Å, or 2.3 with Cl. A metal's count of O leaves out an added O₂. Its bond to O is broken or made if it passes that length by 0.15 Å on both sides.", "film's_making": "The film is modelled by 8 cubic, periodic and stoichiometric cells of 171 atoms, with no surface and no hydrogen of their own. A learned potential cooled each from a melt, at 10 K/ps from 1,900 to 700 K, at no pressure. r²SCAN relaxed the cells to zero pressure, though a cube keeps a shear stress of about 1 GPa, and aged them: it put a vacancy (neutral, and +2) or a proton at each O, or a hydride beside each metal atom, relaxed, undid that and relaxed again, and kept any form that was over 0.04 eV lower with no O–O or metal–metal bond. A wider search can still find lower ones. A sputtered or ALD film isn't made so, and its structure may differ.", "known_errors": "At 14 sites of seven such defects in two compositions, r²SCAN's search was repeated with about twice the starts and paths. Two, of F and Cl in an O's place, found lower starts and hadn't ended. Of the others' 14 lowest barriers, eight stayed within 0.05 eV, and six fell, by 3 to 23%, so a lower hop is often missed. Converged again in cells four times as large, in r²SCAN at the lower cutoff, 13 barriers moved by 0.06 eV (root mean square; 4% of their mean), and one of them by about 20%. Another, which moves 26 atoms, didn't converge there. At the same structures, 94 r²SCAN barriers, none of them O₂'s, differed in VASP by 0.05 eV (root mean square; 4% of their mean), and the oxide ion's by 9%. Against the RPA at the same structures, 131 barriers of F, Cl, N₂ and the oxide ion differed by 8% in r²SCAN, 4% in HSE06, 5% in DD-PBE0 and 14% in HISS (root mean squares, over their mean of 1.3 eV). These defects' prefactors weren't tested, and nor was the harmonic approximation.", "lab_check": "We know of no measured barrier or rate that is surely this defect's, so these values are unchecked.", "cell": {"atoms": "In36 Ga18 Zn18 O99", "side_Å": 12.94, "film's_density_g/cm³": 6.1}, "site": "cell 8, site 95, an O that was chosen beside its cell's widest void", "charges": [{"charge": "0", "start": {"it_is": "a triplet O₂ molecule", "bonds": ["O–O at 1.211 Å"], "its_anions": [{"atom": "O", "its_metals_(and_how_many_O_each_has)": "Zn at 2.43 Å (4 O)", "Bader_charge_e": -0.07, "spin": 0.91}, {"atom": "O", "its_metals_(and_how_many_O_each_has)": "none", "Bader_charge_e": -0.03, "spin": 0.95}]}, "other_charges'_lowest_forms,_with_electrons_at_the_conduction_edge": {"−1": {"away_Å": 0.5, "over_this_start,_with_that_move_but_no_barrier_eV": {"r²SCAN": 0.09, "HSE06": -0.11, "DD-PBE0": -0.48, "HISS": -0.55, "HSE06, relaxed": -0.14}}, "−2": {"away_Å": 2.4, "over_this_start,_with_that_move_but_no_barrier_eV": {"r²SCAN": -0.69, "HSE06": -0.94, "DD-PBE0": -1.68, "HISS": -1.74, "HSE06, relaxed": -1.0}}}, "search": "12 relaxations at neighbouring places, 2 NEBs and 0 saddles, some of which may be the same", "hops": "None with a converged saddle, and its charge and spin kept all the way, was found within about 3.5 eV, which doesn't show that there is none.", "notes": ["In r²SCAN, HSE06, DD-PBE0, HISS and relaxed HSE06, another charge's lowest form lies under this one, so it may sooner change its charge in a film that has free electrons. Doing so in place may take more."]}], "note_on_the_runs": "A run of rough relaxations has up to four, with the time of all and the steps of the longest.", "run_times": ["rough r²SCAN relaxations of a search, in our DFT code, 3 runs (173 atoms): 2,256 to 3,686 s each on 8 vCPUs (AMD EPYC, Intel Xeon).", "rough r²SCAN bands, with their saddles and descents, in our DFT code, 2 runs (173 atoms): 472 to 2,267 s each on 8 vCPUs (AMD EPYC)."]}